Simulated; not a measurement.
{"material": "Fd-3m ScNi₂(111) on R-3m Sr₃P₂O₈(0001)", "family": "metals on semiconductors and insulators", "design": {"substrate": "Sr3P2O8", "film": "ScNi2", "fit": 1}, "method": "One abrupt interface between two stoichiometric slabs in vacuum, at 0 K, with the film strained to the substrate. Indices are on the axes of each space group's standard setting. Each crystal was relaxed beforehand in r²SCAN+rVV10 in VASP. The learned potential PET-MAD ranked its faces and endings, and with D3 chose the arrangement, and but for magnetic metals and some other magnets set the film's thinning and inner displacements and each slab's far face, which DFT holds as they are. r²SCAN+rVV10 in our DFT code (PAW, 480 eV, dipole correction) relaxed up to 6 Å on each side of the interface, and the same atoms of each slab alone, for up to three pairs of endings. The values are those of the pair with the highest work of separation less the cost of its two cuts, which is the potential's less what the bare slabs gain in DFT. Band edges are those of the unstrained bulk crystals in HSE06, plus any spin–orbit shift from r²SCAN in VASP, lined up by the atoms' potentials in each slab's middle, and followed to the interface along any field there.", "check_against_measurements": {"summary": "The barriers were compared with published measurements on 249 pairs, whatever face was measured and with a pair's two barriers related by its measured gap, and were 0.45 eV off for electrons and 0.53 for holes (root mean square), with the largest misses on wide gaps. Their differences between two substrates under one metal beat predicting none, though for electrons only narrowly without the gaps of over 5 eV, but those between two metals on one substrate didn't: they were 0.44 eV off against 0.38, though 70% of those measured at 0.2 eV or more had the right sign. The works were compared with those of 62 pairs, mostly from liquid drops on ceramics or glass and then raised by 28% (the median by which the solid metals' calculated surface energies exceed their liquids' measured surface tensions), and were 0.76 J/m² too high on average, most of all on nitrides, SiC and diamond, and their differences were worse than predicting none (1.04 against 0.54 J/m²). The dipole is unchecked. Where two metals' barriers were calculated to differ by 0.65 eV or more, the measured difference was typically a third of that, so a ranking of metals is the calculation's, and may not hold in real contacts. The 25 electron barriers that were calculated at 0.6 eV or less, with 1.5 eV or more for holes, were 0.5 eV too low on average. About a fifth of the library was added after this comparison: most of its magnets, ordered alloys and semimetals, every crystal of over 24 atoms, and those with Pr, Nd or a noble gas. Eleven electron barriers with those metals, seven of them Cr's, were then 0.77 eV off, or 0.43 without Cr on BN, which was 2.2 eV too low. Three more were stopped unfinished.", "properties": {"electron barrier": {"bar": "missed, with an error in a change of substrate of 0.63 eV, against a bar of 0.40 and 1.31 for predicting no change", "least_change_taken_as_resolved": "0.65 eV"}, "hole barrier": {"bar": "missed, with an error in a change of substrate of 0.80 eV, against a bar of 0.40 and 1.71 for predicting no change", "least_change_taken_as_resolved": "0.8 eV"}}, "failed": {"a barrier's change between two metals on one substrate": "an error of 0.44 eV, against a bar of 0.40 and 0.38 for predicting no change", "work of separation": "an error in a change of 1.04 J/m², against a bar of 0.45 and 0.54 for predicting no change"}}, "known_limit": "Against measurements of liquid metals on crystals with a gap, this method's works of separation did worse than predicting no change. They are those of ideal, clean faces, and can be many times the measured ones, above all on diamond, SiC and nitrides. Our DFT code often warns that a k-mesh, which is shifted off Γ, lacks the crystal's symmetry. For 107 bulk crystals with that warning, the HSE06 gaps were within 0.1 eV of VASP's. Its effect on the slabs is untested.", "warnings": ["Nothing tests how far the two crystals would react in time, or whether this interface could be grown. Other faces, endings or oxygen contents can give very different values."], "caution": "Some of these results are doubtful; see the notes after them.", "substrate": {"formula": "Sr3P2O8", "space_group": "R-3m", "lattice_lengths_A": [5.363, 5.363, 19.742], "face": "(0001)", "cells_in_the_ending": 1, "outer_planes_before_relaxing": "Sr, O₃ at 0.5 Å, P at 1.1 Å, SrO₂ at 2.5 Å", "on_the_relaxed_bare_face": "each element's outermost atom lies at a depth of 0.0 Å for Sr, 0.4 Å for O and 0.9 Å for P", "hse06_gap_eV": 7.53, "r2scan_rvv10_gap_without_spin_orbit_coupling_eV": 6.48, "spin_orbit_coupling_included": true, "bare_ionisation_energy_eV": 5.42, "bare_electron_affinity_eV": -2.12}, "film": {"formula": "ScNi2", "space_group": "Fd-3m", "lattice_lengths_A": [6.838, 6.838, 6.838], "face": "(111)", "cells_in_the_ending": 1, "outer_planes_before_relaxing": "Sc, Ni₃ at 1.5 Å, Sc at 3.0 Å", "on_the_relaxed_bare_face": "each element's outermost atom lies at a depth of 0.0 Å for Sc and 1.4 Å for Ni", "note": "The lattice lengths are the unstrained crystal's, and the bare levels the strained film's.", "bare_work_function_eV": 2.67}, "fit": "4 cells of ScNi₂(111) on 3 of Sr₃P₂O₈(0001), with [1-10] along [10-10], in 74.7 Å² and 189 atoms; the film is strained by −3.9% and −3.9% in the plane and +3.0% along its normal", "values": {"electron_barrier_eV": 1.83, "hole_barrier_eV": 5.7, "work_of_separation_J_per_m2": 1.08, "shortest_distance_across_A": 2.19, "interface_dipole_eV": 2.96}, "standard_errors": {"electron_barrier_eV": 0.08, "hole_barrier_eV": 0.08, "interface_dipole_eV": 0.08}, "definitions": {"electron_barrier_eV": "The substrate's conduction edge less the Fermi level.", "hole_barrier_eV": "The Fermi level less the substrate's valence edge.", "work_of_separation_J_per_m2": "The energy to part the interface into two relaxed slabs, with the film still strained.", "shortest_distance_across_A": "The shortest distance between an atom of the substrate and one of the film.", "interface_dipole_eV": "How far joining raises the film's levels against the substrate's, from where a common vacuum level puts them.", "standard_errors": "Rough allowances for tied endings, a field in a slab, charge in r²SCAN's bands or a semimetal's gap on the k-mesh. They aren't statistical, and leave out the method's own error."}, "search": ["the learned potential PET-MAD, with D3's dispersion, relaxed 30 placings of 3 pairs of endings, and has a work of separation of 1.46 J/m² for this one", "Sr₃P₂O₈ ends, before relaxing and in one cell of its face, in Sr, O₃ at 0.5 Å, P at 1.1 Å, SrO₂ at 2.5 Å", "ScNi₂ ends, before relaxing and in one cell of its face, in Sc, Ni₃ at 1.5 Å, Sc at 3.0 Å"], "other_endings": ["in the same DFT with ScNi₂ ending in Sc, Ni at 0.5 Å, Sc at 1.0 Å, Ni₃ at 2.5 Å, which ranks 0.13 J/m² behind: electron barrier 3.02 eV, hole barrier 4.51 eV, dipole +2.66 eV and work of separation 0.88 J/m², with a bare work function of 3.56 eV for ScNi₂ and Sc–O nearest across (its joined cell's furthest atom, of Sc, moved 0.52 Å)", "in the same DFT with ScNi₂ ending in Ni₃, Sc at 1.5 Å, Ni at 2.0 Å, Sc at 2.5 Å, which ranks 0.41 J/m² behind: electron barrier 4.37 eV, hole barrier 3.17 eV, dipole +2.63 eV and work of separation 0.58 J/m², with a bare work function of 4.88 eV for ScNi₂ and Ni–O nearest across (its joined cell's furthest atom, of O, moved 0.46 Å)"], "bonding": "shortest distance across 2.19 Å (Sc–O, the film's atom first); contacts within 1.17 times their covalent radii and 0.7 Å of both atoms' shortest: Sc–O 9.4 per nm² at 2.19–2.65 Å, Ni–Sr 9.4 per nm² at 2.98–3.62 Å, Sc–P 1.3 per nm² at 2.98 Å", "structure": {"cell_A": [[0.0, 9.289, 0.0], [-8.045, -4.645, 0.0], [0.0, 0.0, 44.8]], "symbols": "Sr O O O P O Sr O P O O O Sr Sr O O O P O Sr O P O O O Sr Sr O O O P O Sr O P O O O Sr Sr O O O P O Sr O P O O O Sr Sr O O O P O Sr O P O O O Sr Sr O O O P O Sr O P O O O Sr Sr O O O P O Sr O P O O O Sr Sr O O O P O Sr O P O O O Sr Sr O O O P O Sr O P O O O Sr Ni Sc Ni Ni Ni Sc Ni Sc Ni Ni Ni Sc Ni Sc Ni Ni Ni Sc Ni Sc Ni Ni Ni Sc Ni Sc Ni Ni Ni Sc Ni Sc Ni Ni Ni Sc Ni Sc Ni Ni Ni Sc Ni Sc Ni Ni Ni Sc Ni Sc Ni Ni Ni Sc Ni Sc Ni Ni Ni Sc Ni Sc Ni Ni Ni Sc Ni Sc Ni Ni Ni Sc", "substrate_atoms": 117, "positions_from_the_learned_potential_A": [[-5.36, -0.0, 6.84], [-1.43, 2.27, 7.21], [-3.93, 2.28, 7.21], [-2.69, 0.1, 7.2], [-2.68, 1.55, 7.74], [-5.36, -0.01, 9.14], [-5.36, 3.1, 9.15], [-2.68, 1.54, 9.28], [-5.36, -0.0, 10.68], [-3.95, 3.92, 11.19], [-6.78, 3.91, 11.19], [-5.36, 1.46, 11.18], [-2.68, 1.55, 11.71], [-5.36, 3.1, 13.26], [-4.11, 0.73, 13.8], [-1.26, 0.73, 13.8], [-2.68, 3.19, 13.8], [-2.68, 4.64, 14.33], [-5.36, 3.1, 15.7], [-2.68, 1.55, 15.78], [-2.68, 4.64, 15.86], [-5.36, 3.1, 17.23], [-6.62, 2.37, 17.75], [-4.11, 2.37, 17.75], [-5.36, 4.55, 17.75], [-8.04, 4.64, 18.29], [-2.68, 1.55, 19.84], [-4.13, 3.8, 20.5], [-6.64, 3.8, 20.47], [-5.37, 1.61, 20.54], [-5.39, 3.07, 21.03], [-2.51, 1.73, 22.35], [-5.35, -0.14, 22.39], [-5.44, 3.11, 22.57], [-2.64, 1.62, 23.86], [-3.88, 0.81, 24.25], [-1.37, 0.91, 24.44], [-2.72, 3.03, 24.49], [-5.38, 2.73, 25.12], [-8.04, 4.64, 6.84], [-4.11, 6.91, 7.21], [-6.61, -2.36, 7.21], [-5.37, 4.75, 7.2], [-5.36, 6.19, 7.74], [-0.0, 9.28, 9.14], [-8.04, -1.54, 9.15], [-5.37, 6.18, 9.28], [-0.0, 9.29, 10.68], [-6.63, -0.73, 11.19], [-1.42, 3.91, 11.19], [-8.04, -3.19, 11.18], [-5.36, -3.1, 11.71], [-8.04, -1.55, 13.26], [-6.79, 5.37, 13.8], [-3.94, 5.37, 13.8], [-5.36, -1.45, 13.8], [-5.36, -0.0, 14.33], [-8.04, -1.55, 15.7], [-5.36, -3.1, 15.78], [-5.36, -0.0, 15.86], [-8.04, -1.55, 17.23], [-1.26, 2.37, 17.75], [-6.79, -2.27, 17.75], [-8.04, -0.1, 17.75], [-2.68, 4.64, 18.29], [-5.36, -3.1, 19.84], [-6.77, -0.82, 20.38], [-1.25, 3.84, 20.43], [-8.03, -2.99, 20.47], [-8.03, -1.52, 20.93], [-5.42, -3.08, 22.46], [-7.98, 4.67, 22.37], [-7.97, -1.44, 22.47], [-5.39, 6.11, 23.98], [-6.7, -3.81, 24.51], [-4.16, 5.3, 24.44], [-5.28, -1.73, 24.57], [-8.01, -1.46, 24.85], [-2.68, 4.64, 6.84], [-6.79, 2.27, 7.21], [-1.25, 6.93, 7.21], [-0.01, 4.75, 7.2], [-0.0, 6.19, 7.74], [-2.68, 4.64, 9.14], [-2.68, -1.54, 9.15], [-0.0, 6.18, 9.28], [-2.68, 4.64, 10.68], [-1.26, -0.73, 11.19], [-4.1, -0.73, 11.19], [-2.68, 6.1, 11.18], [-8.04, 1.55, 11.71], [-2.68, 7.74, 13.26], [-1.42, 5.37, 13.8], [-6.62, 0.73, 13.8], [-8.04, 3.19, 13.8], [-0.0, 9.29, 14.33], [-2.68, 7.74, 15.7], [-8.04, 1.55, 15.78], [-0.0, 9.29, 15.86], [-2.68, 7.74, 17.23], [-3.94, 7.02, 17.75], [-1.42, 7.02, 17.75], [-2.68, -0.1, 17.75], [-5.36, 0.0, 18.29], [-8.04, 1.55, 19.84], [-1.43, -0.81, 20.45], [-3.95, -0.83, 20.39], [-2.69, 6.28, 20.43], [-2.7, -1.55, 20.92], [-0.17, 6.29, 22.33], [-2.71, 4.6, 22.36], [-2.77, -1.53, 22.45], [-0.06, 6.22, 23.83], [-1.29, 5.5, 24.49], [-6.87, 0.8, 24.35], [-0.02, 7.6, 24.53], [-2.57, -1.36, 24.78], [-7.24, -1.21, 37.96], [-5.9, 5.75, 37.65], [-7.91, -0.05, 36.04], [-5.9, -1.22, 36.04], [-7.92, -2.37, 36.04], [-5.9, 5.76, 34.62], [-0.54, 1.11, 34.04], [-7.24, -1.21, 33.53], [-5.22, 4.6, 32.03], [-7.24, -3.54, 32.04], [-5.24, -2.37, 32.05], [-7.25, -1.24, 30.56], [-5.93, 5.79, 30.01], [-0.59, 1.13, 29.3], [-6.75, -2.41, 27.95], [-0.63, 3.58, 27.79], [-6.62, -0.07, 28.09], [-0.06, 0.43, 26.32], [-7.24, 3.43, 37.96], [-5.9, 1.11, 37.65], [-7.91, 4.6, 36.04], [-5.9, 3.43, 36.04], [-7.92, 2.27, 36.04], [-5.9, 1.11, 34.62], [-0.54, 5.75, 34.04], [-7.24, 3.43, 33.53], [-5.23, -0.04, 32.05], [-7.23, 1.12, 32.05], [-5.22, 2.28, 32.04], [-7.18, 3.49, 30.56], [-5.88, 1.1, 30.05], [-0.5, 5.8, 29.57], [-6.54, 2.26, 28.08], [-0.53, 8.06, 28.09], [-6.5, 4.55, 28.05], [-0.28, 6.05, 26.62], [-3.21, 1.11, 37.96], [-1.88, 8.07, 37.65], [-3.89, 2.27, 36.04], [-1.88, 1.11, 36.04], [-3.89, -0.05, 36.04], [-1.88, 8.08, 34.62], [-4.56, -1.21, 34.04], [-3.22, 1.11, 33.53], [-1.21, 6.92, 32.02], [-3.22, -1.21, 32.03], [-1.21, -0.05, 32.01], [-3.22, 1.15, 30.55], [-1.93, 8.08, 29.98], [-4.52, -1.21, 29.49], [-2.52, 0.02, 27.9], [-4.54, 1.05, 28.04], [-2.59, 2.36, 27.93], [-4.98, -1.2, 26.66], [-3.21, 5.76, 37.96], [-1.88, 3.43, 37.65], [-3.89, 6.92, 36.04], [-1.88, 5.75, 36.04], [-3.89, 4.59, 36.04], [-1.88, 3.43, 34.62], [-4.56, 3.43, 34.04], [-3.22, 5.76, 33.53], [-1.2, 2.26, 32.05], [-3.21, 3.43, 32.04], [-1.2, 4.59, 32.04], [-3.27, 5.74, 30.63], [-1.83, 3.37, 30.04], [-4.51, 3.45, 29.17], [-2.49, 4.82, 28.37], [-4.59, 5.87, 28.0], [-2.57, 7.01, 27.67], [-2.96, 4.63, 26.12]], "relaxed_positions_A": [[-5.36, -0.0, 6.84], [-1.43, 2.27, 7.21], [-3.93, 2.28, 7.21], [-2.69, 0.1, 7.2], [-2.68, 1.55, 7.74], [-5.36, -0.01, 9.14], [-5.36, 3.1, 9.15], [-2.68, 1.54, 9.28], [-5.36, -0.0, 10.68], [-3.95, 3.92, 11.19], [-6.78, 3.91, 11.19], [-5.36, 1.46, 11.18], [-2.68, 1.55, 11.71], [-5.36, 3.1, 13.26], [-4.11, 0.73, 13.8], [-1.26, 0.73, 13.8], [-2.68, 3.19, 13.8], [-2.68, 4.64, 14.33], [-5.36, 3.1, 15.7], [-2.68, 1.55, 15.78], [-2.68, 4.64, 15.86], [-5.36, 3.1, 17.23], [-6.62, 2.37, 17.75], [-4.11, 2.37, 17.75], [-5.36, 4.55, 17.75], [-8.04, 4.64, 18.29], [-2.68, 1.55, 19.84], [-4.13, 3.82, 20.45], [-6.64, 3.81, 20.41], [-5.38, 1.62, 20.47], [-5.39, 3.09, 20.98], [-2.52, 1.72, 22.29], [-5.34, -0.15, 22.38], [-5.44, 3.12, 22.51], [-2.65, 1.63, 23.81], [-3.89, 0.82, 24.21], [-1.38, 0.93, 24.39], [-2.73, 3.06, 24.41], [-5.46, 2.68, 25.1], [-8.04, 4.64, 6.84], [-4.11, 6.91, 7.21], [-6.61, -2.36, 7.21], [-5.37, 4.75, 7.2], [-5.36, 6.19, 7.74], [-0.0, 9.28, 9.14], [-8.04, -1.54, 9.15], [-5.37, 6.18, 9.28], [-0.0, 9.29, 10.68], [-6.63, -0.73, 11.19], [-1.42, 3.91, 11.19], [-8.04, -3.19, 11.18], [-5.36, -3.1, 11.71], [-8.04, -1.55, 13.26], [-6.79, 5.37, 13.8], [-3.94, 5.37, 13.8], [-5.36, -1.45, 13.8], [-5.36, 0.0, 14.33], [-8.04, -1.55, 15.7], [-5.36, -3.1, 15.78], [-5.36, 0.0, 15.86], [-8.04, -1.55, 17.23], [-1.26, 2.37, 17.75], [-6.79, -2.27, 17.75], [-8.04, -0.1, 17.75], [-2.68, 4.64, 18.29], [-5.36, -3.1, 19.84], [-6.78, -0.81, 20.34], [-1.26, 3.83, 20.37], [-8.04, -2.99, 20.37], [-8.04, -1.53, 20.88], [-5.46, -3.07, 22.41], [-7.98, 4.74, 22.37], [-8.0, -1.5, 22.41], [-5.42, 6.13, 23.94], [-6.73, -3.75, 24.48], [-4.21, 5.3, 24.38], [-5.27, -1.71, 24.52], [-8.07, -1.43, 24.8], [-2.68, 4.64, 6.84], [-6.79, 2.27, 7.21], [-1.25, 6.93, 7.21], [-0.01, 4.75, 7.2], [-0.0, 6.19, 7.74], [-2.68, 4.64, 9.14], [-2.68, -1.54, 9.15], [-0.0, 6.18, 9.28], [-2.68, 4.64, 10.68], [-1.26, -0.73, 11.19], [-4.1, -0.73, 11.19], [-2.68, 6.1, 11.18], [-8.04, 1.55, 11.71], [-2.68, 7.74, 13.26], [-1.42, 5.37, 13.8], [-6.62, 0.73, 13.8], [-8.04, 3.19, 13.8], [0.0, 9.29, 14.33], [-2.68, 7.74, 15.7], [-8.04, 1.55, 15.78], [0.0, 9.29, 15.86], [-2.68, 7.74, 17.23], [-3.94, 7.02, 17.75], [-1.42, 7.02, 17.75], [-2.68, -0.1, 17.75], [-5.36, 0.0, 18.29], [-8.04, 1.55, 19.84], [-1.43, -0.81, 20.42], [-3.95, -0.81, 20.35], [-2.71, 6.29, 20.38], [-2.7, -1.54, 20.9], [-0.27, 6.15, 22.24], [-2.72, 4.64, 22.36], [-2.79, -1.54, 22.43], [-0.09, 6.21, 23.74], [-1.3, 5.53, 24.49], [-6.89, 0.79, 24.22], [-0.01, 7.64, 24.28], [-2.54, -1.33, 24.83], [-7.19, -1.21, 37.97], [-5.86, 5.75, 37.66], [-7.87, -0.05, 36.05], [-5.86, -1.22, 36.05], [-7.87, -2.38, 36.05], [-5.86, 5.75, 34.63], [-0.5, 1.11, 34.05], [-7.2, -1.21, 33.54], [-5.19, 4.6, 32.05], [-7.2, -3.53, 32.03], [-5.2, -2.37, 32.05], [-7.2, -1.25, 30.58], [-5.86, 5.77, 30.0], [-0.54, 1.12, 29.32], [-6.65, -2.44, 27.98], [-0.55, 3.41, 27.73], [-6.66, -0.07, 28.12], [-0.05, 0.55, 26.36], [-7.19, 3.43, 37.97], [-5.86, 1.11, 37.66], [-7.87, 4.59, 36.05], [-5.86, 3.43, 36.05], [-7.87, 2.27, 36.05], [-5.86, 1.11, 34.63], [-0.5, 5.75, 34.05], [-7.2, 3.43, 33.54], [-5.19, -0.05, 32.04], [-7.19, 1.12, 32.05], [-5.18, 2.28, 32.04], [-7.11, 3.5, 30.56], [-5.84, 1.11, 30.03], [-0.48, 5.81, 29.65], [-6.56, 2.25, 28.07], [-0.5, 8.08, 28.02], [-6.46, 4.52, 28.01], [-0.38, 5.95, 26.69], [-3.17, 1.11, 37.97], [-1.84, 8.07, 37.66], [-3.85, 2.27, 36.05], [-1.84, 1.1, 36.05], [-3.85, -0.05, 36.05], [-1.84, 8.08, 34.63], [-4.52, -1.22, 34.05], [-3.18, 1.11, 33.54], [-1.17, 6.93, 32.02], [-3.18, -1.2, 32.02], [-1.17, -0.05, 31.99], [-3.19, 1.17, 30.56], [-1.88, 8.08, 29.95], [-4.49, -1.2, 29.5], [-2.51, 0.03, 27.92], [-4.56, 1.04, 28.0], [-2.59, 2.34, 27.89], [-5.03, -1.22, 26.66], [-3.17, 5.75, 37.97], [-1.84, 3.43, 37.66], [-3.85, 6.92, 36.05], [-1.84, 5.75, 36.05], [-3.85, 4.59, 36.05], [-1.84, 3.43, 34.63], [-4.52, 3.43, 34.05], [-3.18, 5.75, 33.54], [-1.16, 2.26, 32.04], [-3.17, 3.44, 32.03], [-1.17, 4.59, 32.04], [-3.23, 5.72, 30.62], [-1.79, 3.38, 30.0], [-4.46, 3.44, 29.12], [-2.33, 4.81, 28.28], [-4.51, 5.83, 28.01], [-2.57, 7.02, 27.68], [-3.13, 4.57, 26.15]], "largest_force_eV_per_A": 0.058}, "notes_on_the_results": {"warnings": ["The slab of Sr₃P₂O₈ carries a field, by which its levels are put 0.52 eV lower at the interface than in its middle. The values are less sure for that.", "The joined cell has rearranged, moving an atom of Sc in ScNi₂ by 1.8 Å, and another search could end elsewhere."]}, "run_times": ["structure search with the learned potential PET-MAD and D3 (189 atoms): 674 s on 16 vCPUs (AMD EPYC).", "r²SCAN+rVV10 potentials and edges of a bulk crystal in our DFT code (13 atoms): 6 s on 16 vCPUs (AMD EPYC).", "HSE06 band edges of a bulk crystal in our DFT code (13 atoms): 11 s on 16 vCPUs (AMD EPYC).", "r²SCAN+rVV10 relaxation of a slab in our DFT code (189 atoms): 3,967 s on 16 vCPUs (AMD EPYC).", "r²SCAN+rVV10 single point of a slab in our DFT code (189 atoms): 11,247 s on 16 vCPUs (Intel Xeon).", "r²SCAN+rVV10 relaxation of a slab in our DFT code, 5 runs (72 to 189 atoms): 45 to 420 s each on 16 vCPUs (AMD EPYC, Intel Xeon).", "r²SCAN+rVV10 single point of a slab in our DFT code, 6 runs (72 to 189 atoms): 66 to 605 s each on 16 vCPUs (AMD EPYC, Intel Xeon).", "r²SCAN+rVV10 relaxation of a slab in our DFT code (189 atoms): 1,474 s on 16 vCPUs (AMD EPYC)."]}